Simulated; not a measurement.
{"material": "P6/mmm LaCu₂(0001) on R-3m YOF(0001)", "family": "metals on semiconductors and insulators", "design": {"substrate": "YOF", "film": "LaCu2", "fit": 1}, "method": "One abrupt interface between two stoichiometric slabs in vacuum, at 0 K, with the film strained to the substrate. Indices are on the axes of each space group's standard setting. Each crystal was relaxed beforehand in r²SCAN+rVV10 in VASP. The learned potential PET-MAD ranked its faces and endings, and with D3 chose the arrangement, and but for magnetic metals and some other magnets set the film's thinning and inner displacements and each slab's far face, which DFT holds as they are. r²SCAN+rVV10 in our DFT code (PAW, 480 eV, dipole correction) relaxed up to 6 Å on each side of the interface, and the same atoms of each slab alone, for up to three pairs of endings. The values are those of the pair with the highest work of separation less the cost of its two cuts, which is the potential's less what the bare slabs gain in DFT. Band edges are those of the unstrained bulk crystals in HSE06, plus any spin–orbit shift from r²SCAN in VASP, lined up by the atoms' potentials in each slab's middle, and followed to the interface along any field there.", "check_against_measurements": {"summary": "The barriers were compared with published measurements on 249 pairs, whatever face was measured and with a pair's two barriers related by its measured gap, and were 0.45 eV off for electrons and 0.53 for holes (root mean square), with the largest misses on wide gaps. Their differences between two substrates under one metal beat predicting none, though for electrons only narrowly without the gaps of over 5 eV, but those between two metals on one substrate didn't: they were 0.44 eV off against 0.38, though 70% of those measured at 0.2 eV or more had the right sign. The works were compared with those of 62 pairs, mostly from liquid drops on ceramics or glass and then raised by 28% (the median by which the solid metals' calculated surface energies exceed their liquids' measured surface tensions), and were 0.76 J/m² too high on average, most of all on nitrides, SiC and diamond, and their differences were worse than predicting none (1.04 against 0.54 J/m²). The dipole is unchecked. Where two metals' barriers were calculated to differ by 0.65 eV or more, the measured difference was typically a third of that, so a ranking of metals is the calculation's, and may not hold in real contacts. The 25 electron barriers that were calculated at 0.6 eV or less, with 1.5 eV or more for holes, were 0.5 eV too low on average. About a fifth of the library was added after this comparison: most of its magnets, ordered alloys and semimetals, every crystal of over 24 atoms, and those with Pr, Nd or a noble gas. Eleven electron barriers with those metals, seven of them Cr's, were then 0.77 eV off, or 0.43 without Cr on BN, which was 2.2 eV too low. Three more were stopped unfinished.", "properties": {"electron barrier": {"bar": "missed, with an error in a change of substrate of 0.63 eV, against a bar of 0.40 and 1.31 for predicting no change", "least_change_taken_as_resolved": "0.65 eV"}, "hole barrier": {"bar": "missed, with an error in a change of substrate of 0.80 eV, against a bar of 0.40 and 1.71 for predicting no change", "least_change_taken_as_resolved": "0.8 eV"}}, "failed": {"a barrier's change between two metals on one substrate": "an error of 0.44 eV, against a bar of 0.40 and 0.38 for predicting no change", "work of separation": "an error in a change of 1.04 J/m², against a bar of 0.45 and 0.54 for predicting no change"}}, "known_limit": "Against measurements of liquid metals on crystals with a gap, this method's works of separation did worse than predicting no change. They are those of ideal, clean faces, and can be many times the measured ones, above all on diamond, SiC and nitrides. Our DFT code often warns that a k-mesh, which is shifted off Γ, lacks the crystal's symmetry. For 107 bulk crystals with that warning, the HSE06 gaps were within 0.1 eV of VASP's. Its effect on the slabs is untested.", "warnings": ["Nothing tests how far the two crystals would react in time, or whether this interface could be grown. Other faces, endings or oxygen contents can give very different values."], "substrate": {"formula": "YOF", "space_group": "R-3m", "lattice_lengths_A": [3.786, 3.786, 18.832], "face": "(0001)", "cells_in_the_ending": 1, "outer_planes_before_relaxing": "F, Y at 1.0 Å, O at 1.6 Å", "on_the_relaxed_bare_face": "each element's outermost atom lies at a depth of 0.0 Å for F, 1.1 Å for Y and 1.6 Å for O", "hse06_gap_eV": 6.66, "r2scan_rvv10_gap_without_spin_orbit_coupling_eV": 5.47, "spin_orbit_coupling_included": true, "bare_ionisation_energy_eV": 7.53, "bare_electron_affinity_eV": 0.87}, "film": {"formula": "LaCu2", "space_group": "P6/mmm", "lattice_lengths_A": [4.283, 4.283, 3.848], "face": "(0001)", "cells_in_the_ending": 1, "outer_planes_before_relaxing": "Cu₂, La at 1.9 Å", "on_the_relaxed_bare_face": "each element's outermost atom lies at a depth of 0.0 Å for Cu and 1.7 Å for La", "note": "The lattice lengths are the unstrained crystal's, and the bare levels the strained film's.", "bare_work_function_eV": 4.34}, "fit": "3 cells of LaCu₂(0001) on 4 of YOF(0001), with [01-10] along [1-210], in 49.7 Å² and 99 atoms; the film is strained by +2.1% and +2.1% in the plane and −3.1% along its normal", "values": {"electron_barrier_eV": 2.8, "hole_barrier_eV": 3.86, "work_of_separation_J_per_m2": 0.44, "shortest_distance_across_A": 2.23, "interface_dipole_eV": 0.67}, "standard_errors": {"work_of_separation_J_per_m2": 0.01, "electron_barrier_eV": 1.03, "hole_barrier_eV": 1.03, "interface_dipole_eV": 0.22, "shortest_distance_across_A": 0.23}, "definitions": {"electron_barrier_eV": "The substrate's conduction edge less the Fermi level.", "hole_barrier_eV": "The Fermi level less the substrate's valence edge.", "work_of_separation_J_per_m2": "The energy to part the interface into two relaxed slabs, with the film still strained.", "shortest_distance_across_A": "The shortest distance between an atom of the substrate and one of the film.", "interface_dipole_eV": "How far joining raises the film's levels against the substrate's, from where a common vacuum level puts them.", "standard_errors": "Rough allowances for tied endings, a field in a slab, charge in r²SCAN's bands or a semimetal's gap on the k-mesh. They aren't statistical, and leave out the method's own error."}, "search": ["the learned potential PET-MAD, with D3's dispersion, relaxed 32 placings of 2 pairs of endings, and has a work of separation of 0.60 J/m² for this one", "YOF ends, before relaxing and in one cell of its face, in F, Y at 1.0 Å, O at 1.6 Å", "LaCu₂ ends, before relaxing and in one cell of its face, in Cu₂, La at 1.9 Å"], "other_endings": ["in the same DFT with LaCu₂ ending in La, Cu₂ at 1.9 Å, which ranks 0.01 J/m² behind: electron barrier 0.74 eV, hole barrier 5.92 eV, dipole +1.11 eV and work of separation 0.43 J/m², with a bare work function of 2.73 eV for LaCu₂ and La–F nearest across (its joined cell's furthest atom, of La, moved 0.24 Å)", "another pair of endings ties with the first, in this ranking or in the potential's alone, so its values could have come first"], "bonding": "shortest distance across 2.23 Å (Cu–F, the film's atom first); contacts within 1.17 times their covalent radii and 0.7 Å of both atoms' shortest: Cu–Y 4.0 per nm² at 3.59–3.62 Å", "structure": {"cell_A": [[7.572, 0.0, 0.0], [-3.786, 6.558, 0.0], [0.0, 0.0, 43.2]], "symbols": "F Y O O Y F F Y O O Y F F Y O O Y F F Y O O Y F F Y O O Y F F Y O O Y F F Y O O Y F F Y O O Y F F Y O O Y F F Y O O Y F F Y O O Y F F Y O O Y F La Cu Cu La Cu Cu La Cu Cu La Cu Cu La Cu Cu La Cu Cu La Cu Cu La Cu Cu La Cu Cu", "substrate_atoms": 72, "positions_from_the_learned_potential_A": [[1.9, 1.1, 7.28], [0.0, 2.19, 8.34], [0.0, 0.0, 8.91], [0.0, 2.19, 10.59], [5.68, 3.28, 11.16], [1.89, 1.09, 12.22], [1.89, 3.28, 13.57], [1.89, 1.09, 14.62], [0.0, 2.19, 15.17], [1.89, 1.09, 16.89], [0.0, 2.19, 17.45], [0.0, 0.0, 18.49], [-0.0, 2.18, 19.9], [5.68, 3.28, 20.91], [1.89, 1.09, 21.48], [1.88, 3.28, 23.18], [1.91, 1.1, 23.7], [0.01, 2.19, 24.81], [0.0, 4.38, 7.28], [-1.89, 5.46, 8.34], [-1.89, 3.28, 8.91], [-1.89, 5.47, 10.59], [7.57, 0.0, 11.16], [0.0, 4.37, 12.22], [-0.0, 6.56, 13.57], [0.0, 4.37, 14.62], [-1.89, 5.46, 15.17], [-0.0, 4.37, 16.89], [-1.89, 5.46, 17.45], [-1.89, 3.28, 18.49], [-1.9, 5.47, 19.9], [3.78, 6.56, 20.91], [-0.0, 4.37, 21.48], [0.0, 6.55, 23.18], [0.01, 4.38, 23.71], [-1.88, 5.49, 24.84], [5.68, 1.1, 7.28], [3.79, 2.19, 8.34], [3.79, 0.0, 8.91], [3.79, 2.19, 10.59], [1.89, 3.28, 11.16], [5.68, 1.09, 12.22], [5.68, 3.28, 13.57], [5.68, 1.09, 14.62], [3.79, 2.19, 15.17], [5.68, 1.09, 16.89], [3.79, 2.19, 17.45], [3.79, 0.0, 18.49], [3.79, 2.19, 19.89], [1.89, 3.28, 20.9], [5.67, 1.1, 21.5], [-1.89, 3.29, 23.2], [5.66, 1.09, 23.74], [3.76, 2.17, 24.78], [3.79, 4.38, 7.28], [1.89, 5.46, 8.34], [1.89, 3.28, 8.91], [1.89, 5.47, 10.59], [3.79, 0.0, 11.16], [3.79, 4.37, 12.22], [3.79, 6.56, 13.57], [3.79, 4.37, 14.62], [1.89, 5.46, 15.17], [3.79, 4.37, 16.89], [1.89, 5.46, 17.45], [1.89, 3.28, 18.49], [1.9, 5.47, 19.9], [0.0, 6.56, 20.89], [3.78, 4.37, 21.49], [7.57, 0.0, 23.2], [3.77, 4.36, 23.74], [1.88, 5.45, 24.83], [-0.83, 4.02, 35.92], [5.48, 1.84, 34.34], [4.22, 4.03, 34.35], [-0.84, 4.02, 32.45], [5.47, 1.84, 30.55], [4.22, 4.02, 30.55], [-0.75, 4.05, 28.79], [5.45, 1.85, 27.29], [4.21, 3.98, 27.29], [2.96, 6.21, 35.92], [1.7, 4.03, 34.34], [0.43, 6.21, 34.35], [2.95, 6.21, 32.45], [1.7, 4.03, 30.64], [0.44, 6.22, 30.61], [3.03, 6.25, 28.76], [1.74, 4.09, 27.02], [0.46, 6.24, 27.11], [2.96, 1.84, 35.92], [-2.09, 6.21, 34.34], [0.43, 1.84, 34.35], [2.95, 1.84, 32.45], [-2.09, 6.21, 30.67], [0.42, 1.84, 30.68], [2.81, 1.78, 28.72], [-2.08, 6.13, 26.9], [0.39, 1.87, 26.89]], "relaxed_positions_A": [[1.9, 1.1, 7.28], [0.0, 2.19, 8.34], [0.0, 0.0, 8.91], [0.0, 2.19, 10.59], [5.68, 3.28, 11.16], [1.89, 1.09, 12.22], [1.89, 3.28, 13.57], [1.89, 1.09, 14.62], [0.0, 2.19, 15.17], [1.89, 1.09, 16.89], [0.0, 2.19, 17.45], [0.0, 0.0, 18.49], [-0.0, 2.18, 19.86], [5.68, 3.28, 20.91], [1.9, 1.09, 21.46], [1.88, 3.28, 23.15], [1.91, 1.1, 23.71], [0.01, 2.19, 24.76], [0.0, 4.38, 7.28], [-1.89, 5.46, 8.34], [-1.89, 3.28, 8.91], [-1.89, 5.47, 10.59], [7.57, 0.0, 11.16], [0.0, 4.37, 12.22], [0.0, 6.56, 13.57], [0.0, 4.37, 14.62], [-1.89, 5.46, 15.17], [0.0, 4.37, 16.89], [-1.89, 5.46, 17.45], [-1.89, 3.28, 18.49], [-1.9, 5.46, 19.86], [3.79, 6.56, 20.91], [-0.0, 4.37, 21.46], [0.0, 6.55, 23.15], [0.0, 4.38, 23.71], [-1.88, 5.48, 24.77], [5.68, 1.1, 7.28], [3.79, 2.19, 8.34], [3.79, 0.0, 8.91], [3.79, 2.19, 10.59], [1.89, 3.28, 11.16], [5.68, 1.09, 12.22], [5.68, 3.28, 13.57], [5.68, 1.09, 14.62], [3.79, 2.19, 15.17], [5.68, 1.09, 16.89], [3.79, 2.19, 17.45], [3.79, 0.0, 18.49], [3.79, 2.19, 19.86], [1.89, 3.28, 20.9], [5.68, 1.09, 21.47], [-1.89, 3.28, 23.16], [5.67, 1.09, 23.73], [3.77, 2.18, 24.72], [3.79, 4.38, 7.28], [1.89, 5.46, 8.34], [1.89, 3.28, 8.91], [1.89, 5.47, 10.59], [3.79, 0.0, 11.16], [3.79, 4.37, 12.22], [3.79, 6.56, 13.57], [3.79, 4.37, 14.62], [1.89, 5.46, 15.17], [3.79, 4.37, 16.89], [1.89, 5.46, 17.45], [1.89, 3.28, 18.49], [1.9, 5.47, 19.86], [0.0, 6.56, 20.9], [3.79, 4.37, 21.47], [7.58, 0.0, 23.16], [3.78, 4.37, 23.73], [1.89, 5.46, 24.75], [-0.83, 4.02, 35.99], [5.48, 1.84, 34.41], [4.22, 4.02, 34.41], [-0.84, 4.02, 32.52], [5.46, 1.84, 30.61], [4.21, 4.01, 30.61], [-0.77, 4.04, 28.81], [5.44, 1.85, 27.26], [4.21, 3.99, 27.28], [2.96, 6.21, 35.99], [1.7, 4.02, 34.41], [0.43, 6.21, 34.41], [2.95, 6.21, 32.52], [1.7, 4.03, 30.69], [0.43, 6.22, 30.67], [3.01, 6.25, 28.78], [1.72, 4.05, 27.07], [0.45, 6.23, 27.12], [2.96, 1.84, 35.99], [-2.09, 6.21, 34.41], [0.43, 1.84, 34.41], [2.95, 1.83, 32.52], [-2.1, 6.2, 30.72], [0.42, 1.84, 30.73], [2.83, 1.77, 28.76], [-2.1, 6.15, 26.95], [0.39, 1.86, 26.93]], "largest_force_eV_per_A": 0.032}, "run_times": ["structure search with the learned potential PET-MAD and D3 (99 atoms): 111 s on 16 vCPUs (AMD EPYC).", "r²SCAN+rVV10 potentials and edges of a bulk crystal in our DFT code (6 atoms): 11 s on 16 vCPUs (AMD EPYC).", "HSE06 band edges of a bulk crystal in our DFT code (6 atoms): 9 s on 16 vCPUs (AMD EPYC).", "r²SCAN+rVV10 relaxation of a slab in our DFT code, 3 runs (72 to 99 atoms): 246 to 959 s each on 16 vCPUs (AMD EPYC, Intel Xeon).", "r²SCAN+rVV10 single point of a slab in our DFT code, 3 runs (72 to 99 atoms): 144 to 504 s each on 16 vCPUs (Intel Xeon).", "r²SCAN+rVV10 relaxation of a slab in our DFT code, 2 runs (27 atoms): 146 to 274 s each on 16 vCPUs (Intel Xeon).", "r²SCAN+rVV10 single point of a slab in our DFT code, 2 runs (27 atoms): 202 to 219 s each on 16 vCPUs (Intel Xeon)."]}